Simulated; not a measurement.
{"formula": "Mn3Rh2Pt", "space_group": "P-3m1", "property": "altermagnetism and spin splitting", "method": {"name": "r²SCAN", "program": "dft", "known_error": "Its classing of a given order agreed with a second analysis for all 137 antiferromagnets in our tests, so it is as sure as the calculated order and structure."}, "notes": ["These values belong to the calculated collinear order, which may well not be the real one, and another order would have others.", "The values leave out spin–orbit coupling.", "The remaining notes are on the crystal's structure and ground state.", "The magnetic orders were compared without spin–orbit coupling, which is strong on Rh, and can change which is lowest.", "r²SCAN can give a metal moments that are too large, or that the real one lacks, and can choose the wrong order.", "r²SCAN's large moments on Mn made several metals' volumes over 5% too large in our tests."], "caution": "The crystal's structure or ground state is in some doubt; see the notes after the results.", "structure": {"cell": {"a": 4.327, "c": 10.61}, "sites": [["Mn", "2c", 0, 0, 0.2471], ["Mn", "2d", "1/3", "2/3", 0.081], ["Mn", "2d", "1/3", "2/3", 0.5831], ["Rh", "1a", 0, 0, 0], ["Rh", "1b", 0, 0, 0.5], ["Rh", "2d", "1/3", "2/3", 0.8342], ["Pt", "2d", "1/3", "2/3", 0.3318]], "relaxed_in": "r²SCAN", "starting_structure": "a guess, made by putting other elements into another crystal's structure, and relaxing or resizing it with learned potentials"}, "values": {"is_altermagnet": false, "largest_spin_moment_within_a_sphere_μB": 3.98}, "ground_state": {"method": "r²SCAN", "program": "dft", "energy_above_hull_meV_per_atom": 9, "magnetic_order": "antiferromagnetic", "kind_of_order_is_decided_in_this_method": false}, "notes_on_the_results": {"notes": ["In the calculated order, spins are opposed in all of the Mn2–Mn2 pairs at 3.03 Å and in none of the Mn1–Mn2 pairs at 3.06 Å. An element's sites are numbered as they come in the structure. The real crystal's pattern can be another.", "It isn't an altermagnet, since a translation takes one spin's atoms to the other's, which makes the two spins' bands the same at every k-point. None of the orders that were searched is one.", "The remaining notes are on the crystal's structure and ground state.", "The magnetic order is undecided, since the lowest states are too close to rank with confidence."]}}